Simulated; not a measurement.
{"formula": "RaSrPdO2F2", "space_group": "I4mm", "property": "plasma frequency and Fermi velocity", "method": {"name": "r²SCAN", "program": "The DFT code and BoltzTraP2 26.3.1", "known_error": "In our tests on 28 metals, its plasma frequencies missed the measured ones by 13% in the median and were mostly too high, most of all in the magnets Fe and FeSn, at 1.7 and 2.6 times the measured."}, "notes": ["BoltzTraP2 interpolated the bands from 525 irreducible k-points. The sums over the Fermi surface are at 300 K, without spin–orbit coupling. The plasma frequency is Drude's, unscreened. All electrons are taken to have one mean free path λ, which isn't calculated. Correlations that make electrons heavier are left out.", "The remaining notes are on the crystal's structure and ground state.", "Nearly all the compounds of Ra from which the hull is built are copies of like elements' compounds, so a missing competing phase is likelier than usual."], "caution": "Some of these results are doubtful; see the notes after them.", "values": {"plasma_frequency_eV": 1.67, "rms_fermi_velocity_1e5_m_per_s": 2.67, "resistivity_times_mean_free_path_1e-16_ohm_m2": 73.6, "lowest_plasma_frequency_eV": 0.02, "highest_plasma_frequency_eV": 2.05, "resistivity_times_mean_free_path_along_best_axis_1e-16_ohm_m2": 49.1, "resistivity_times_mean_free_path_along_worst_axis_1e-16_ohm_m2": null}, "structure": {"cell": {"a": 4.11, "c": 13.838}, "sites": [["Ra", "2a", 0, 0, 0], ["Sr", "2a", 0, 0, 0.2706], ["Pd", "2a", 0, 0, 0.6384], ["O", "4b", 0, 0.5, 0.1512], ["F", "4b", 0, 0.5, 0.3751]], "relaxed_in": "r²SCAN", "starting_structure": "a guess, made by putting other elements into another crystal's structure, with its cell estimated from like compounds, by learned potentials and a fit to DFT's volumes"}, "ground_state": {"method": "r²SCAN", "program": "dft", "energy_above_hull_meV_per_atom": 88, "magnetic_order": "none"}, "notes_on_the_results": {"notes": ["The plasma frequency is 2.05 eV in the ab plane and 0.02 along c, with a root mean square of 1.67. On their own k-mesh, these sums have 0.25 states per eV and atom at the Fermi level.", "The resistivity times λ is 49.1 × 10⁻¹⁶ Ω m² in the ab plane and 97000 along c, with a harmonic mean of 73.6. A product of over 999 isn't given as a value, since it is only rough, and the k-mesh's noise can make it far too low.", "A plasma frequency under 0.2 eV may be mostly the k-mesh's noise.", "The remaining notes are on the crystal's structure and ground state.", "Spin–orbit coupling takes the ground state's density of states at the Fermi level from 0.26 to 0.20 per eV per atom."]}, "run_times": {"this_property": ["r²SCAN single point with band energies, 2 runs (7 atoms, 400 k-points): 31 s (bands at 87 k-points) and 51 s (bands at 161 k-points) on 4 vCPUs (Intel Xeon).", "r²SCAN single point with band energies, 3 runs (7 atoms, 400 k-points): from 10 s to 35 s (both of those: bands at 320 k-points) on 16 vCPUs, summing to 61 s.", "BoltzTraP2, band interpolation and Boltzmann transport, 3 runs (7 atoms, 4 bands): from 2 s (161 irreducible k-points) to 3 s (525 irreducible k-points) on 4 vCPUs (AMD EPYC), summing to 8 s.", "Together these used 22 vCPU-minutes."]}}